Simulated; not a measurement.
{"interface": "coincidence interface of Si-terminated CoSi2(111) with Ru(0001)", "series": ["Clean interfaces of Si-terminated CoSi2(111) with liners and caps", "Clean interfaces of conductors with Ru(0001)"], "method": "Plane-wave PAW r²SCAN in our DFT code, at 0 K, with a smooth cutoff centred on 510 eV. The cell is a superlattice of 157 atoms and 86 Å², with no vacuum. The wire, CoSi2, has its own lattice, and its partner is strained to fit. The atoms and the period were relaxed with 3×3 k-points in the plane and 0.25 eV of Gaussian smearing. The works are from single points with 4×4 k-points and 0.2 eV, extrapolated to no smearing, each with a search for lower electronic states, magnetic ones included. The superlattice's k-points are staggered along z on purpose, for which our DFT code can warn of an asymmetric mesh. A parted cell has 13 Å of vacuum and a dipole correction, and was shaken and relaxed, with the atoms at the superlattice's second interface held. No reconstruction of a bare face was searched for. r²SCAN+rVV10, PBEsol and RPBE are single points on those structures, scaled to their own volumes of CoSi2.", "search": "The learned potentials PET-MAD-XS and PET-MAD proposed forms of a slab, in three independent searches. They made 80 relaxations and 160 short anneals, over translations of one crystal and over the number of CoSi2 formula units at the interface. DFT's low forms then had 8 anneals of 20 ps on another learned potential. The orientation and the partner's termination were chosen, and not searched. The interface was kept sharp, so mixing and reaction weren't tried. The wire's termination was chosen too, and it kept its formula, though a real interface may be richer in one of its elements. r²SCAN relaxed 14 of the forms. The lowest (on the finer mesh, where several were close), or a more symmetric one within 0.03 eV of it, was closed into the superlattice, whose second interface is as cut. That was relaxed again when shaken. Nothing there was over 0.05 eV lower.", "known_errors": "On the same structures of nine interfaces with small repeats and no magnetic metal, two of them with compound wires, VASP's r²SCAN (with rVV10 for one), on other k-points, gave works of separation within 0.05 J/m², and within 1.4%, of our DFT code's. In 12 interfaces with elemental wires that were drawn at random, and in five on SiO2, further anneals of twice the length, from another seed, found no form over 0.05 eV lower. No conductor's thickness was tested. A real liner is often amorphous, off its formula, oxidised or mixed with the wire, and a small cell has no widely spaced misfit dislocations.", "lab_check": "This sort missed its lab check, of works of adhesion. Differences between pairs were off by 1.35 J/m², or 143% of their measured size. Ours was the weakest of the one to three interfaces that we calculated for a pair. Those are at 0 K, and their bare faces can be far more reactive than real ones, while most measurements were made hot.", "works": {"about": "The work of adhesion parts the two materials, and leaves a perfect face of CoSi2. It's also the work of separation. The last work parts the wire itself, and leaves its 21 nearest atoms in the cell on the partner, in the nearest minimum.", "work_of_adhesion_J_m2": {"r²SCAN": 3.85, "r²SCAN+rVV10": 4.47, "PBEsol": 4.1, "RPBE": 3.19}, "work_of_parting_within_the_wire_J_m2": {"r²SCAN": 3.13, "r²SCAN+rVV10": 3.64, "PBEsol": 3.23, "RPBE": 2.44}, "weaker_cut_by_the_works_of_separation_and_of_parting": {"within the wire": ["r²SCAN", "r²SCAN+rVV10", "PBEsol", "RPBE"]}}, "r²SCAN": {"surface_cells_of_wire_and_partner": [7, 13], "angle_between_their_shortest_lattice_vectors_deg": 5.2, "wire_strain_percent": 0, "partner_principal_strains_percent": [2.0, 2.0], "wire_thickness_A": 15.3, "partner_thickness_A": 8.5, "wire_atoms_in_a_full_layer": 21, "wire_atoms_added_at_the_interface": 0, "wires_outer_layers": [{"atoms": 21, "spacing_from_the_partners_first_layer_A": 2.6}], "pairs_across_the_interface": {"Co-Ru": {"shortest_A": 2.7, "within_3.26_A": {"pairs_per_nm2": 17.5, "mean_A": 2.77}}, "Si-Ru": {"shortest_A": 2.28, "within_3.08_A": {"pairs_per_nm2": 29.2, "mean_A": 2.61}}}, "a_layer_of_the_wire": "It has 3 planes, over which its values are means. The outermost plane is 1.89 Å from the partner's first layer.", "layers": {"the wire's first layer": {"Co": {"atoms": 7, "bader_charge_e": -0.95, "range_of_heights_A": 0.56}, "Si": {"atoms": 14, "bader_charge_e": 0.61, "range_of_heights_A": 1.6}}, "the partner's first layer": {"Ru": {"atoms": 13, "bader_charge_e": -0.17, "range_of_heights_A": 0.73}}, "the wire's middle": {"Co": {"atoms": 7, "bader_charge_e": -1.16}, "Si": {"atoms": 14, "bader_charge_e": 0.57}}, "the partner's middle": {"Ru": {"atoms": 26, "bader_charge_e": 0.02}}}, "work_functions_of_the_bare_faces_eV": {"wire": 5.22, "partner, as strained": 4.88}, "with_more_or_fewer_of_the_wires_atoms": {"about": "These are on the relaxations' mesh, with atoms taken from or given to bulk CoSi2. The search's slabs have only about 8 Å of the wire, with a free face, and could slide and rebuild.", "lowest_slab_found_by_atoms_added_eV": {"-3": 3.73, "0": 0.0, "+3": 0.24, "+6": 1.82, "+9": 1.69, "+12": 1.32, "+15": 1.07}}}, "structure": {"about": "The superlattice's repeat, relaxed in r²SCAN, in Å. The interface is at z = 11.90, with the wire below it, and x is the wire's [-101].", "cell": [[9.396, 3.255, 0.0], [-7.517, 6.51, 0.0], [5.638, -1.085, 23.791]], "atoms": ["Si -1.889 5.427 0.131", "Si 3.770 2.184 0.175", "Si 1.870 5.402 0.175", "Si 5.607 5.439 0.175", "Si -5.646 5.429 0.367", "Si -0.012 2.172 0.367", "Si -0.008 8.680 0.367", "Co 3.749 4.342 0.964", "Co -3.723 4.330 0.978", "Co -0.022 4.387 0.978", "Co -1.922 7.564 0.978", "Co 1.871 7.548 1.080", "Co 7.464 4.365 1.080", "Co 1.911 1.113 1.080", "Si 1.865 3.296 1.789", "Si 5.596 3.233 1.789", "Si 3.785 6.496 1.789", "Si 9.387 3.257 1.820", "Si -1.874 3.282 1.822", "Si -3.754 6.486 1.822", "Si -0.039 6.512 1.822", "Si 3.749 4.342 3.295", "Si -3.765 4.340 3.315", "Si -0.010 4.346 3.315", "Si -1.892 7.595 3.315", "Si 1.879 1.086 3.366", "Si 1.864 7.589 3.366", "Si 7.503 4.350 3.366", "Co 3.752 6.498 4.083", "Co 1.880 3.266 4.083", "Co 5.615 3.261 4.083", "Co 9.387 3.257 4.102", "Co -1.892 3.270 4.120", "Co -3.755 6.507 4.120", "Co -0.020 6.503 4.120", "Si 3.753 8.673 4.837", "Si -0.004 2.180 4.837", "Si 7.498 2.172 4.837", "Si 3.752 2.174 4.888", "Si 1.869 5.423 4.888", "Si 5.625 5.429 4.888", "Si -1.889 5.427 4.909", "Si 1.899 3.256 6.382", "Si 5.614 3.282 6.382", "Si 3.734 6.487 6.382", "Si 9.387 3.257 6.384", "Si -1.925 3.272 6.414", "Si -3.737 6.535 6.414", "Si -0.005 6.473 6.414", "Co 3.792 8.659 7.124", "Co -0.011 2.221 7.124", "Co 7.466 2.146 7.124", "Co 5.583 5.438 7.226", "Co 3.782 2.205 7.226", "Co 1.882 5.382 7.226", "Co -1.889 5.427 7.239", "Si 1.868 1.089 7.836", "Si 1.872 7.597 7.836", "Si 7.506 4.340 7.836", "Si 5.650 7.585 8.029", "Si -0.010 4.366 8.029", "Si 5.607 1.074 8.029", "Si 3.749 4.342 8.073", "Si -0.042 2.214 9.366", "Si 7.487 2.123 9.366", "Si 3.802 8.689 9.366", "Si -1.889 5.427 9.501", "Si 3.751 2.201 9.512", "Si 1.894 5.410 9.512", "Si 5.602 5.414 9.512", "Co 7.537 4.287 10.066", "Co 1.807 1.088 10.066", "Co 1.902 7.650 10.066", "Co 5.727 7.568 10.473", "Co -0.034 4.442 10.473", "Co 5.553 1.016 10.473", "Co 3.749 4.342 10.631", "Si 1.699 3.109 10.935", "Si 5.841 3.183 10.935", "Si 3.706 6.733 10.935", "Si 9.387 3.257 10.952", "Si 7.609 6.321 10.962", "Si 3.533 0.009 10.962", "Si 0.105 6.695 10.962", "Ru -1.889 5.427 12.294", "Ru 7.875 3.956 12.756", "Ru 2.020 8.108 12.756", "Ru 1.352 0.961 12.756", "Ru 4.768 8.368 12.867", "Ru 6.726 1.446 12.867", "Ru -0.247 3.212 12.867", "Ru 6.283 6.238 12.909", "Ru 0.839 5.588 12.909", "Ru 4.124 1.199 12.909", "Ru 3.586 5.828 13.019", "Ru 5.118 3.740 13.019", "Ru 2.543 3.457 13.019", "Ru 9.387 3.257 14.872", "Ru 7.801 5.519 14.918", "Ru 0.703 7.262 14.918", "Ru 2.742 0.244 14.918", "Ru 3.425 7.566 14.941", "Ru 6.704 3.010 14.941", "Ru 1.118 2.449 14.941", "Ru 6.236 7.809 14.956", "Ru 5.508 0.454 14.956", "Ru -0.497 4.762 14.956", "Ru 5.084 5.310 15.029", "Ru 2.243 5.014 15.029", "Ru 3.920 2.701 15.029", "Ru 3.578 5.982 16.965", "Ru 5.255 3.669 16.965", "Ru 2.414 3.374 16.965", "Ru 7.995 3.921 17.038", "Ru 9.507 1.720 17.038", "Ru 10.658 4.129 17.038", "Ru 6.379 6.235 17.053", "Ru 0.794 5.673 17.053", "Ru 4.073 1.117 17.053", "Ru 4.755 8.440 17.077", "Ru 6.795 1.421 17.077", "Ru -0.303 3.164 17.077", "Ru -1.889 5.427 17.122", "Ru 4.955 5.226 18.976", "Ru 2.380 4.944 18.976", "Ru 3.912 2.855 18.976", "Ru 3.374 7.486 19.085", "Ru 6.659 3.095 19.085", "Ru 1.214 2.445 19.085", "Ru 7.745 5.472 19.127", "Ru 8.289 0.727 19.127", "Ru 12.126 3.571 19.127", "Ru 6.146 7.722 19.239", "Ru 5.478 0.576 19.239", "Ru -0.377 4.727 19.239", "Ru 9.387 3.257 19.702", "Si 7.393 1.989 21.032", "Si 11.482 2.164 21.032", "Si 9.285 5.617 21.032", "Si -1.889 5.427 21.043", "Si 3.792 1.950 21.060", "Si 1.656 5.500 21.060", "Si 5.798 5.575 21.060", "Co 3.749 4.342 21.362", "Co 11.167 4.371 21.522", "Co 9.461 1.158 21.522", "Co 7.531 4.242 21.522", "Co 5.690 7.596 21.928", "Co -0.040 4.396 21.928", "Co 5.596 1.034 21.928", "Si 1.897 3.270 22.482", "Si 5.603 3.274 22.482", "Si 3.747 6.482 22.482", "Si 9.387 3.257 22.494", "Si 13.093 3.250 22.628", "Si 7.528 0.050 22.628", "Si 7.539 6.470 22.628"]}, "run_times": ["search for the interface's forms with the learned potentials PET-MAD-XS and PET-MAD, 3 runs (115 atoms): 625 to 1,158 s each on 16 vCPUs (AMD EPYC, Intel Xeon).", "r²SCAN relaxation of a bulk crystal, in our DFT code, 2 runs (2 to 12 atoms): 10 to 14 s each on 8 vCPUs (AMD EPYC).", "r²SCAN relaxation, in our DFT code, 7 runs (112 to 157 atoms): 81 to 245 s each on 16 vCPUs (AMD EPYC).", "r²SCAN relaxation, in our DFT code, 12 runs (115 to 157 atoms): 11 to 27 s each on one H200.", "anneals by molecular dynamics, and relaxations with a learned potential, and not DFT, 2 runs (115 to 118 atoms): 417 to 467 s each on one shared H100.", "r²SCAN single point, in our DFT code, 7 runs (115 to 157 atoms): 8 to 63 s each on one H200.", "search for the second interface's translation with the learned potential PET-MAD (157 atoms): 53 s on 8 vCPUs (AMD EPYC).", "r²SCAN+rVV10 relaxation of a bulk crystal, in our DFT code (12 atoms): 20 s on 8 vCPUs (AMD EPYC).", "r²SCAN+rVV10 single point, in our DFT code, 4 runs (157 atoms): 55 to 66 s each on one H200.", "PBEsol relaxation of a bulk crystal, in our DFT code (12 atoms): 17 s on 8 vCPUs (AMD EPYC).", "PBEsol single point, in our DFT code, 3 runs (157 atoms): 26 to 29 s each on one H200.", "RPBE relaxation of a bulk crystal, in our DFT code (12 atoms): 17 s on 8 vCPUs (AMD EPYC).", "RPBE single point, in our DFT code, 4 runs (157 atoms): 26 to 31 s each on one H200.", "r²SCAN relaxation, in our DFT code (157 atoms): 19 s on one H100.", "PBEsol single point, in our DFT code (157 atoms): 26 s on one H100."]}